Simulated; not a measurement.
{"formula": "La2CuSn3", "space_group": "Fmmm", "property": "plasma frequency and Fermi velocity", "method": {"name": "r²SCAN", "program": "The DFT code and BoltzTraP2 26.3.1", "known_error": "In our tests on 28 metals, its plasma frequencies missed the measured ones by 13% in the median and were mostly too high, most of all in the magnets Fe and FeSn, at 1.7 and 2.6 times the measured."}, "notes": ["BoltzTraP2 interpolated the bands from 296 irreducible k-points. The sums over the Fermi surface are at 300 K, without spin–orbit coupling. The plasma frequency is Drude's, unscreened. All electrons are taken to have one mean free path λ, which isn't calculated. Correlations that make electrons heavier are left out."], "values": {"plasma_frequency_eV": 2.45, "rms_fermi_velocity_1e5_m_per_s": 4.05, "resistivity_times_mean_free_path_1e-16_ohm_m2": 35.9, "lowest_plasma_frequency_eV": 2.2, "highest_plasma_frequency_eV": 2.75, "resistivity_times_mean_free_path_along_best_axis_1e-16_ohm_m2": 30.6, "resistivity_times_mean_free_path_along_worst_axis_1e-16_ohm_m2": 39.6}, "structure": {"cell": {"a": 9.219, "b": 8.954, "c": 15.942}, "sites": [["La", "8f", 0.25, 0.25, 0.25], ["La", "8h", 0, 0.2398, 0], ["Cu", "8i", 0, 0, 0.3306], ["Sn", "8i", 0, 0, 0.1736], ["Sn", "16n", 0.2295, 0, 0.4121]], "relaxed_in": "r²SCAN", "starting_structure": "a guess, made by putting other elements into a known structure and scaling its cell"}, "ground_state": {"method": "r²SCAN", "program": "dft", "energy_above_hull_meV_per_atom": 27, "magnetic_order": "none"}, "notes_on_the_results": {"notes": ["The plasma frequency is 2.75 eV along a, 2.36 along c and 2.20 along b, with a root mean square of 2.45. On their own k-mesh, these sums have 0.38 states per eV and atom at the Fermi level.", "The resistivity times λ is 30.6 × 10⁻¹⁶ Ω m² along a, 38.8 along b and 39.6 along c, with a harmonic mean of 35.9."]}, "run_times": {"this_property": ["r²SCAN single point with band energies, 5 runs (12 atoms, 147 k-points): from 15 s (bands at 50 k-points) to 51 s (bands at 320 k-points) on 16 vCPUs (AMD EPYC), summing to 3.0 min.", "BoltzTraP2, band interpolation and Boltzmann transport, 3 runs (12 atoms, 5 bands): from 3 s (50 irreducible k-points) to 3 s (296 irreducible k-points) on 4 vCPUs (Intel Xeon), summing to 9 s.", "Together these used 48 vCPU-minutes."]}}